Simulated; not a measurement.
{"material": "P4/nmm TmOI(001) on Pnma LaFeO₃(100)", "family": "junctions of semiconductors and insulators", "design": {"substrate": "LaFeO3", "film": "TmOI", "fit": 1}, "method": "One abrupt interface between two stoichiometric slabs in vacuum, at 0 K, with the film strained to the substrate. Indices are on the axes of each space group's standard setting. Each crystal was relaxed beforehand in r²SCAN+rVV10 in VASP. The learned potential PET-MAD ranked its faces and endings, and with D3 chose the arrangement, and but for magnetic metals and some other magnets set the film's thinning and inner displacements and each slab's far face, which DFT holds as they are. r²SCAN+rVV10 in our DFT code (PAW, 480 eV, dipole correction) relaxed up to 6 Å on each side of the interface, and the same atoms of each slab alone, for up to three pairs of endings. The values are those of the pair with the highest work of separation less the cost of its two cuts, which is the potential's less what the bare slabs gain in DFT. Band edges are those of the unstrained bulk crystals in HSE06, plus any spin–orbit shift from r²SCAN in VASP, lined up by the atoms' potentials in each slab's middle, and followed to the interface along any field there.", "check_against_measurements": {"summary": "The valence offsets were compared with published measurements on 103 pairs, whatever face was measured, and the conduction offsets on 40, many of them derived from measured gaps. They were 0.91 and 0.93 eV off (root mean square). Half of the valence offsets were within 0.38 eV, but 19 missed by over 1 eV, and the worst by 3.9 eV. Sorted afterwards, those with a face that is said to be made neutral by a partly filled plane, or with a warning of a field, did no better than predicting no change, and those with a gap of over 6 eV were about 1.2 eV off. The work and the dipole are unchecked. About a fifth of the library was added after this comparison: most of its magnets, ordered alloys and semimetals, every crystal of over 24 atoms, and those with Pr, Nd or a noble gas.", "properties": {"valence offset": {"bar": "missed, with a mean error in a change of 0.92 eV, against a bar of 0.35 and 1.76 for predicting no change", "least_change_taken_as_resolved": "0.95 eV"}, "conduction offset": {"bar": "missed, with a mean error in a change of 0.70 eV, against a bar of 0.35 and 1.42 for predicting no change", "least_change_taken_as_resolved": "0.95 eV"}}}, "known_limit": "Where our DFT code holds a lanthanide's 4f shell in the core, it uses pslibrary's PAW files with an added f projector. That projector was set by agreement with VASP, so a repeat in VASP isn't wholly independent.", "warnings": ["HSE06 can miss a magnet's gap by over 1 eV. It makes those of iron(III)'s and chromium(III)'s oxides too wide, and those of manganese(II)'s compounds too narrow.", "The 4f electrons of Tm are held in the core, as for a trivalent atom, by pslibrary's PAW files with an added f projector that was set by agreement with VASP.", "Nothing tests how far the two crystals would react in time, or whether this interface could be grown. Other faces, endings or oxygen contents can give very different values."], "substrate": {"formula": "LaFeO3", "space_group": "Pnma", "lattice_lengths_A": [5.544, 7.82, 5.533], "face": "(100)", "cells_in_the_ending": 1, "outer_planes_before_relaxing": "O₂, LaFe₂O₂ at 1.2 Å, La at 1.4 Å, O₂ at 2.4 Å", "on_the_relaxed_bare_face": "each element's outermost atom lies at a depth of 0.0 Å for O, 0.8 Å for La and 1.0 Å for Fe", "space_group_note": "The group is that without the spins. The cell was relaxed in a magnetic order of lower symmetry.", "hse06_gap_eV": 3.66, "r2scan_rvv10_gap_without_spin_orbit_coupling_eV": 1.7, "spin_orbit_coupling_included": false, "bare_ionisation_energy_eV": 6.54, "bare_electron_affinity_eV": 2.88}, "film": {"formula": "TmOI", "space_group": "P4/nmm", "lattice_lengths_A": [3.853, 3.853, 9.14], "face": "(001)", "cells_in_the_ending": 1, "outer_planes_before_relaxing": "I, Tm at 1.9 Å, O₂ at 3.0 Å", "on_the_relaxed_bare_face": "each element's outermost atom lies at a depth of 0.0 Å for I, 1.9 Å for Tm and 2.9 Å for O", "note": "The lattice lengths are the unstrained crystal's, and the bare levels the strained film's.", "hse06_gap_eV": 4.01, "r2scan_rvv10_gap_without_spin_orbit_coupling_eV": 3.72, "spin_orbit_coupling_included": true, "bare_ionisation_energy_eV": 6.4, "bare_electron_affinity_eV": 2.38}, "fit": "6 cells of TmOI(001) on 2 of LaFeO₃(100), with [100] along [010], in 86.5 Å² and 212 atoms; the film is strained by +1.5% and −4.2% in the plane and +1.6% along its normal", "values": {"valence_offset_eV": -0.21, "conduction_offset_eV": 0.14, "work_of_separation_J_per_m2": 0.36, "shortest_distance_across_A": 3.39, "interface_dipole_eV": -0.36, "alignment": "between types I and II, as the two conduction edges are nearly level"}, "standard_errors": {}, "definitions": {"valence_offset_eV": "The film's valence edge less the substrate's.", "conduction_offset_eV": "The film's conduction edge less the substrate's.", "work_of_separation_J_per_m2": "The energy to part the interface into two relaxed slabs, with the film still strained.", "shortest_distance_across_A": "The shortest distance between an atom of the substrate and one of the film.", "interface_dipole_eV": "How far joining raises the film's levels against the substrate's, from where a common vacuum level puts them."}, "search": ["the learned potential PET-MAD, with D3's dispersion, relaxed 32 placings of 2 pairs of endings, and has a work of separation of 0.42 J/m² for this one", "LaFeO₃ ends, before relaxing and in one cell of its face, in O₂, LaFe₂O₂ at 1.2 Å, La at 1.4 Å, O₂ at 2.4 Å", "TmOI ends, before relaxing and in one cell of its face, in I, Tm at 1.9 Å, O₂ at 3.0 Å", "the potential has no spin, and was given Ga in place of Fe and Y in place of Tm"], "other_endings": ["in the same DFT with LaFeO₃ ending in O, O at 0.4 Å, LaFe₂O₂ at 1.5 Å, La at 1.7 Å (the cut goes through a plane of O₂, and leaves it partly filled, with O), which ranks 0.02 J/m² behind: valence offset −0.06 eV, conduction offset +0.30 eV, dipole −0.30 eV and work of separation 0.34 J/m², with a bare ionisation energy of 6.64 eV for LaFeO₃ and I–O nearest across (its joined cell's furthest atom, of O, moved 0.98 Å)"], "bonding": "shortest distance across 3.39 Å (I–O, the film's atom first); contacts within 1.17 times their covalent radii and 0.7 Å of both atoms' shortest: I–La 4.6 per nm² at 3.51–3.86 Å", "magnetism": ["bulk LaFeO₃ is antiferromagnetic, with 4.0 µB on Fe, which came lowest from 4 collinear starts in VASP's r²SCAN before it was relaxed, by 93 meV for each magnetic atom; longer and non-collinear orders weren't tried, and the real crystal's may differ", "in our DFT code's spheres, which differ from VASP's, its magnetic atoms nearest the interface have 3.6 µB on Fe, against 3.6 µB on Fe at the bare face; inside the slab they have 3.8 µB on Fe", "LaFeO₃'s cells are counted as magnetic ones, and its slab's moments needn't cancel", "LaFeO₃'s edges leave out spin–orbit coupling", "with spins started as in the bulk, the joined cell has 0.0 µB, and its parts 0.0"], "moments_of_the_structures_atoms_bohr_magnetons": [-0.18, 0.18, 0.0, 0.0, 3.6, -3.6, -0.0, -0.0, 0.01, -0.01, -0.06, 0.06, -0.0, -0.0, -3.72, 3.73, 0.0, -0.0, 0.0, -0.0, -0.01, 0.01, -0.0, 0.0, 3.78, -3.78, -0.0, 0.0, -0.0, 0.0, 0.0, -0.0, -0.0, 0.0, -3.79, 3.79, -0.0, 0.0, 0.0, -0.0, -0.0, 0.0, -0.0, -0.0, 3.79, -3.79, 0.0, 0.0, -0.02, 0.02, 0.01, -0.01, 0.0, -0.0, -3.76, 3.76, -0.0, -0.0, -0.07, 0.07, 0.02, -0.02, -0.0, -0.0, 3.59, -3.59, 0.0, 0.0, -0.19, 0.19, -0.18, 0.18, 0.0, 0.0, 3.6, -3.6, -0.0, -0.0, 0.01, -0.01, -0.06, 0.06, -0.0, -0.0, -3.72, 3.73, 0.0, -0.0, 0.0, -0.0, -0.01, 0.01, -0.0, 0.0, 3.78, -3.78, -0.0, 0.0, -0.0, 0.0, 0.0, -0.0, -0.0, 0.0, -3.79, 3.79, -0.0, -0.0, 0.0, -0.0, -0.0, 0.0, -0.0, -0.0, 3.79, -3.79, 0.0, 0.0, -0.02, 0.02, 0.01, -0.01, 0.0, -0.0, -3.76, 3.76, -0.0, -0.0, -0.07, 0.07, 0.03, -0.03, -0.0, -0.0, 3.61, -3.61, -0.0, 0.0, -0.18, 0.18, 0.0, -0.0, 0.0, 0.0, -0.0, -0.0, 0.0, -0.0, -0.0, -0.0, 0.0, -0.0, 0.0, -0.0, 0.0, 0.0, 0.0, 0.0, -0.0, 0.0, -0.0, 0.0, -0.0, -0.0, 0.0, -0.0, 0.0, 0.0, -0.0, -0.0, 0.0, 0.0, -0.0, 0.0, 0.0, -0.0, 0.0, -0.0, 0.0, 0.0, 0.0, -0.0, -0.0, 0.0, 0.0, 0.0, -0.0, 0.0, 0.0, -0.0, 0.0, 0.0, -0.0, -0.0, 0.0, -0.0, -0.0, -0.0, 0.0, 0.0, 0.0, -0.0, 0.0, -0.0, 0.0, -0.0, -0.0, -0.0, 0.0, -0.0, -0.0, 0.0], "structure": {"cell_A": [[0.0, 7.82, 0.0], [-11.066, 0.0, 0.0], [0.0, 0.0, 50.4]], "symbols": "O O La O Fe Fe O La O O O O La O Fe Fe O La O O O O La O Fe Fe O La O O O O La O Fe Fe O La O O O O La O Fe Fe O La O O O O La O Fe Fe O La O O O O La O Fe Fe O La O O O O La O Fe Fe O La O O O O La O Fe Fe O La O O O O La O Fe Fe O La O O O O La O Fe Fe O La O O O O La O Fe Fe O La O O O O La O Fe Fe O La O O O O La O Fe Fe O La O O I Tm O O Tm I I Tm O O Tm I I Tm O O Tm I I Tm O O Tm I I Tm O O Tm I I Tm O O Tm I I Tm O O Tm I I Tm O O Tm I I Tm O O Tm I I Tm O O Tm I I Tm O O Tm I I Tm O O Tm I", "substrate_atoms": 140, "positions_from_the_learned_potential_A": [[-1.73, 3.82, 6.89], [-1.73, 0.09, 6.89], [-2.6, 5.87, 7.72], [-5.13, 1.96, 7.76], [-5.68, 0.09, 7.94], [-5.69, 3.83, 7.94], [-0.19, 5.86, 7.93], [-2.72, 1.96, 7.95], [-3.99, 4.14, 8.96], [-3.99, 7.59, 8.96], [-1.18, 3.64, 9.53], [-1.18, 0.26, 9.53], [-5.45, 5.86, 10.41], [-3.15, 1.95, 10.56], [-2.78, 0.02, 10.59], [-2.78, 3.89, 10.59], [-2.43, 5.86, 10.58], [-0.02, 1.95, 10.8], [-4.31, 4.21, 11.82], [-4.31, 7.52, 11.82], [-1.56, 3.6, 12.16], [-1.56, 0.31, 12.16], [-2.8, 5.86, 13.2], [-5.12, 1.95, 13.28], [-5.53, 0.0, 13.36], [-5.53, 3.91, 13.36], [-0.41, 5.86, 13.44], [-2.73, 1.95, 13.53], [-3.97, 4.22, 14.57], [-3.97, 7.51, 14.57], [-1.21, 3.6, 14.93], [-1.21, 0.31, 14.93], [-5.5, 5.86, 15.97], [-3.18, 1.95, 16.06], [-2.77, 0.0, 16.13], [-2.77, 3.91, 16.13], [-2.35, 5.86, 16.21], [-0.04, 1.95, 16.3], [-4.33, 4.22, 17.34], [-4.33, 7.51, 17.34], [-1.56, 3.6, 17.7], [-1.56, 0.31, 17.7], [-2.8, 5.86, 18.74], [-5.12, 1.95, 18.83], [-5.53, 0.0, 18.91], [-5.53, 3.91, 18.91], [-0.41, 5.86, 18.98], [-2.73, 1.95, 19.07], [-3.97, 4.22, 20.11], [-3.97, 7.51, 20.11], [-1.22, 3.62, 20.46], [-1.22, 0.29, 20.46], [-5.52, 5.86, 21.47], [-3.1, 1.96, 21.65], [-2.75, 7.81, 21.67], [-2.75, 3.92, 21.67], [-2.39, 5.86, 21.74], [-0.07, 1.96, 21.87], [-4.36, 4.15, 22.71], [-4.36, 7.58, 22.72], [-1.56, 3.66, 23.33], [-1.56, 0.25, 23.33], [-2.83, 5.87, 24.34], [-5.32, 1.96, 24.3], [-5.41, 7.75, 24.3], [-5.41, 3.99, 24.3], [-0.42, 5.87, 24.49], [-2.95, 1.96, 24.58], [-3.88, 4.02, 25.38], [-3.88, 7.71, 25.38], [-7.26, 3.82, 6.89], [-7.26, 0.09, 6.89], [-8.13, 5.87, 7.72], [-10.66, 1.96, 7.76], [-0.15, 0.09, 7.94], [-0.15, 3.83, 7.94], [-5.73, 5.86, 7.93], [-8.25, 1.96, 7.95], [-9.53, 4.14, 8.96], [-9.53, 7.59, 8.96], [-6.72, 3.64, 9.53], [-6.71, 0.26, 9.53], [-10.99, 5.86, 10.41], [-8.68, 1.95, 10.56], [-8.32, 0.02, 10.59], [-8.32, 3.89, 10.59], [-7.96, 5.86, 10.58], [-5.55, 1.95, 10.8], [-9.84, 4.21, 11.82], [-9.84, 7.52, 11.82], [-7.09, 3.6, 12.16], [-7.09, 0.31, 12.16], [-8.34, 5.86, 13.2], [-10.65, 1.95, 13.28], [0.0, 0.0, 13.36], [0.0, 3.91, 13.36], [-5.95, 5.86, 13.44], [-8.26, 1.95, 13.53], [-9.51, 4.22, 14.57], [-9.51, 7.51, 14.57], [-6.74, 3.6, 14.93], [-6.74, 0.31, 14.93], [-11.03, 5.86, 15.97], [-8.71, 1.95, 16.06], [-8.3, 0.0, 16.13], [-8.3, 3.91, 16.13], [-7.89, 5.86, 16.21], [-5.57, 1.95, 16.3], [-9.86, 4.22, 17.34], [-9.86, 7.51, 17.34], [-7.09, 3.6, 17.7], [-7.09, 0.31, 17.7], [-8.34, 5.86, 18.74], [-10.65, 1.95, 18.83], [0.0, 0.0, 18.91], [0.0, 3.91, 18.91], [-5.95, 5.86, 18.98], [-8.26, 1.95, 19.07], [-9.51, 4.22, 20.11], [-9.51, 7.51, 20.11], [-6.76, 3.62, 20.45], [-6.76, 0.29, 20.45], [-11.05, 5.86, 21.47], [-8.65, 1.95, 21.63], [-8.29, 7.81, 21.68], [-8.29, 3.92, 21.68], [-7.92, 5.86, 21.74], [-5.62, 1.96, 21.84], [-9.91, 4.18, 22.72], [-9.91, 7.55, 22.72], [-7.11, 3.64, 23.32], [-7.11, 0.27, 23.32], [-8.34, 5.87, 24.34], [-10.82, 1.96, 24.33], [-10.92, 7.74, 24.32], [-10.92, 3.99, 24.32], [-5.93, 5.87, 24.37], [-8.43, 1.96, 24.7], [-9.35, 4.02, 25.37], [-9.35, 7.71, 25.37], [-1.0, 3.94, 43.51], [-10.23, 1.98, 41.58], [-1.0, 1.98, 40.4], [-10.22, 3.94, 40.48], [-1.0, 3.94, 39.31], [-10.22, 1.98, 37.4], [-1.0, 3.94, 34.1], [-10.22, 1.98, 32.18], [-1.0, 1.98, 31.01], [-10.21, 3.94, 31.11], [-0.99, 3.95, 29.94], [-10.23, 1.98, 28.02], [-8.38, 3.94, 43.51], [-6.54, 1.98, 41.58], [-8.38, 1.98, 40.4], [-6.53, 3.94, 40.48], [-8.38, 3.94, 39.31], [-6.53, 1.98, 37.4], [-8.38, 3.94, 34.1], [-6.53, 1.98, 32.15], [-8.37, 1.98, 30.98], [-6.53, 3.94, 31.05], [-8.4, 3.95, 29.91], [-6.53, 1.98, 27.88], [-4.69, 3.94, 43.51], [-2.85, 1.98, 41.58], [-4.69, 1.98, 40.4], [-2.84, 3.94, 40.48], [-4.69, 3.94, 39.31], [-2.84, 1.98, 37.4], [-4.69, 3.94, 34.1], [-2.85, 1.98, 32.17], [-4.69, 1.98, 30.95], [-2.85, 3.94, 31.08], [-4.69, 3.95, 29.89], [-2.81, 1.97, 28.02], [-1.0, 0.03, 43.51], [-10.23, 5.89, 41.58], [-1.0, 5.89, 40.4], [-10.22, 0.03, 40.48], [-1.0, 0.03, 39.31], [-10.22, 5.89, 37.4], [-1.0, 0.03, 34.1], [-10.21, 5.89, 32.2], [-1.0, 5.89, 31.04], [-10.22, 0.02, 31.11], [-0.99, 0.01, 29.94], [-10.25, 5.89, 28.04], [-8.38, 0.03, 43.51], [-6.54, 5.89, 41.58], [-8.38, 5.89, 40.4], [-6.53, 0.03, 40.48], [-8.38, 0.03, 39.31], [-6.53, 5.89, 37.4], [-8.38, 0.03, 34.1], [-6.53, 5.89, 32.17], [-8.37, 5.89, 31.01], [-6.53, 0.03, 31.05], [-8.4, 0.02, 29.91], [-6.55, 5.89, 27.91], [-4.69, 0.03, 43.51], [-2.85, 5.89, 41.58], [-4.69, 5.89, 40.4], [-2.84, 0.03, 40.48], [-4.69, 0.03, 39.31], [-2.84, 5.89, 37.4], [-4.69, 0.03, 34.1], [-2.85, 5.89, 32.19], [-4.69, 5.89, 30.98], [-2.85, 0.02, 31.08], [-4.69, 0.01, 29.89], [-2.83, 5.88, 28.01]], "relaxed_positions_A": [[-1.73, 3.82, 6.89], [-1.73, 0.09, 6.89], [-2.6, 5.87, 7.72], [-5.13, 1.96, 7.76], [-5.68, 0.09, 7.94], [-5.69, 3.83, 7.94], [-0.19, 5.86, 7.93], [-2.72, 1.96, 7.95], [-3.99, 4.14, 8.96], [-3.99, 7.59, 8.96], [-1.18, 3.64, 9.53], [-1.18, 0.26, 9.53], [-5.45, 5.86, 10.41], [-3.15, 1.95, 10.56], [-2.78, 0.02, 10.59], [-2.78, 3.89, 10.59], [-2.43, 5.86, 10.58], [-0.02, 1.95, 10.8], [-4.31, 4.21, 11.82], [-4.31, 7.52, 11.82], [-1.56, 3.6, 12.16], [-1.56, 0.31, 12.16], [-2.8, 5.86, 13.2], [-5.12, 1.95, 13.28], [-5.53, 0.0, 13.36], [-5.53, 3.91, 13.36], [-0.41, 5.86, 13.44], [-2.73, 1.95, 13.53], [-3.97, 4.22, 14.57], [-3.97, 7.51, 14.57], [-1.21, 3.6, 14.93], [-1.21, 0.31, 14.93], [-5.5, 5.86, 15.97], [-3.18, 1.95, 16.06], [-2.77, 0.0, 16.13], [-2.77, 3.91, 16.13], [-2.35, 5.86, 16.21], [-0.04, 1.95, 16.3], [-4.33, 4.22, 17.34], [-4.33, 7.51, 17.34], [-1.56, 3.6, 17.7], [-1.56, 0.31, 17.7], [-2.8, 5.86, 18.74], [-5.12, 1.95, 18.83], [-5.53, 0.0, 18.91], [-5.53, 3.91, 18.91], [-0.41, 5.86, 18.98], [-2.73, 1.95, 19.07], [-3.97, 4.22, 20.11], [-3.97, 7.51, 20.11], [-1.22, 3.6, 20.48], [-1.22, 0.31, 20.48], [-5.52, 5.86, 21.47], [-3.15, 1.96, 21.66], [-2.75, 7.81, 21.7], [-2.75, 3.92, 21.7], [-2.38, 5.86, 21.76], [-0.07, 1.96, 21.89], [-4.39, 4.17, 22.76], [-4.39, 7.56, 22.76], [-1.59, 3.66, 23.35], [-1.59, 0.25, 23.35], [-2.79, 5.87, 24.33], [-5.34, 1.96, 24.34], [-5.4, 7.74, 24.37], [-5.4, 3.99, 24.37], [-0.4, 5.87, 24.58], [-2.92, 1.96, 24.57], [-3.81, 4.02, 25.39], [-3.81, 7.72, 25.39], [-7.26, 3.82, 6.89], [-7.26, 0.09, 6.89], [-8.13, 5.87, 7.72], [-10.66, 1.96, 7.76], [-0.15, 0.09, 7.94], [-0.15, 3.83, 7.94], [-5.73, 5.86, 7.93], [-8.25, 1.96, 7.95], [-9.53, 4.14, 8.96], [-9.53, 7.59, 8.96], [-6.72, 3.64, 9.53], [-6.71, 0.26, 9.53], [-10.99, 5.86, 10.41], [-8.68, 1.95, 10.56], [-8.32, 0.02, 10.59], [-8.32, 3.89, 10.59], [-7.96, 5.86, 10.58], [-5.55, 1.95, 10.8], [-9.84, 4.21, 11.82], [-9.84, 7.52, 11.82], [-7.09, 3.6, 12.16], [-7.09, 0.31, 12.16], [-8.34, 5.86, 13.2], [-10.65, 1.95, 13.28], [0.0, 0.0, 13.36], [0.0, 3.91, 13.36], [-5.95, 5.86, 13.44], [-8.26, 1.95, 13.53], [-9.51, 4.22, 14.57], [-9.51, 7.51, 14.57], [-6.74, 3.6, 14.93], [-6.74, 0.31, 14.93], [-11.03, 5.86, 15.97], [-8.71, 1.95, 16.06], [-8.3, 0.0, 16.13], [-8.3, 3.91, 16.13], [-7.89, 5.86, 16.21], [-5.57, 1.95, 16.3], [-9.86, 4.22, 17.34], [-9.86, 7.51, 17.34], [-7.09, 3.6, 17.7], [-7.09, 0.31, 17.7], [-8.34, 5.86, 18.74], [-10.65, 1.95, 18.83], [0.0, 0.0, 18.91], [0.0, 3.91, 18.91], [-5.95, 5.86, 18.98], [-8.26, 1.95, 19.07], [-9.51, 4.22, 20.11], [-9.51, 7.51, 20.11], [-6.75, 3.61, 20.48], [-6.75, 0.3, 20.48], [-11.06, 5.86, 21.46], [-8.7, 1.96, 21.64], [-8.29, 7.82, 21.7], [-8.29, 3.91, 21.7], [-7.92, 5.86, 21.75], [-5.62, 1.96, 21.87], [-9.93, 4.19, 22.77], [-9.93, 7.54, 22.77], [-7.14, 3.64, 23.34], [-7.14, 0.27, 23.34], [-8.31, 5.87, 24.31], [-10.84, 1.96, 24.37], [-10.92, 7.74, 24.4], [-10.92, 3.99, 24.4], [-5.92, 5.87, 24.47], [-8.41, 1.96, 24.67], [-9.3, 4.02, 25.4], [-9.3, 7.71, 25.4], [-1.0, 3.94, 43.41], [-10.23, 1.98, 41.48], [-1.0, 1.98, 40.31], [-10.22, 3.94, 40.39], [-1.0, 3.94, 39.21], [-10.22, 1.98, 37.3], [-1.0, 3.94, 34.01], [-10.22, 1.98, 32.12], [-1.0, 1.98, 31.0], [-10.22, 3.94, 31.09], [-0.99, 3.95, 29.97], [-10.23, 1.98, 28.08], [-8.38, 3.94, 43.41], [-6.54, 1.98, 41.48], [-8.38, 1.98, 40.31], [-6.54, 3.94, 40.39], [-8.38, 3.94, 39.21], [-6.53, 1.98, 37.3], [-8.38, 3.94, 34.01], [-6.53, 1.98, 32.08], [-8.38, 1.98, 30.97], [-6.53, 3.94, 31.04], [-8.4, 3.95, 29.94], [-6.53, 1.98, 27.95], [-4.69, 3.94, 43.41], [-2.85, 1.98, 41.48], [-4.69, 1.98, 40.31], [-2.85, 3.94, 40.39], [-4.69, 3.94, 39.21], [-2.85, 1.98, 37.3], [-4.69, 3.94, 34.01], [-2.85, 1.98, 32.1], [-4.69, 1.98, 30.95], [-2.85, 3.94, 31.07], [-4.68, 3.95, 29.93], [-2.82, 1.97, 28.08], [-1.0, 0.03, 43.41], [-10.23, 5.89, 41.48], [-1.0, 5.89, 40.31], [-10.22, 0.03, 40.39], [-1.0, 0.03, 39.21], [-10.22, 5.89, 37.3], [-1.0, 0.03, 34.01], [-10.22, 5.89, 32.13], [-1.0, 5.89, 31.03], [-10.22, 0.02, 31.09], [-0.99, 0.01, 29.97], [-10.24, 5.89, 28.1], [-8.38, 0.03, 43.41], [-6.54, 5.89, 41.48], [-8.38, 5.89, 40.31], [-6.54, 0.03, 40.39], [-8.38, 0.03, 39.21], [-6.53, 5.89, 37.3], [-8.38, 0.03, 34.01], [-6.53, 5.89, 32.1], [-8.38, 5.89, 30.99], [-6.53, 0.03, 31.04], [-8.4, 0.02, 29.94], [-6.54, 5.89, 28.0], [-4.69, 0.03, 43.41], [-2.85, 5.89, 41.48], [-4.69, 5.89, 40.31], [-2.85, 0.03, 40.39], [-4.69, 0.03, 39.21], [-2.85, 5.89, 37.3], [-4.69, 0.03, 34.01], [-2.85, 5.89, 32.12], [-4.69, 5.89, 30.98], [-2.85, 0.02, 31.07], [-4.68, 0.01, 29.93], [-2.83, 5.88, 28.08]], "largest_force_eV_per_A": 0.057}, "run_times": ["structure search with the learned potential PET-MAD and D3 (212 atoms): 431 s on 16 vCPUs (Intel Xeon).", "r²SCAN+rVV10 potentials and edges of a bulk crystal in our DFT code, 2 runs (6 to 20 atoms): 6 to 11 s each on 16 vCPUs (AMD EPYC).", "HSE06 band edges of a bulk crystal in our DFT code (20 atoms): 29 s on 16 vCPUs (AMD EPYC).", "HSE06 band edges of a bulk crystal in our DFT code (6 atoms): 29 s on 16 vCPUs (AMD EPYC).", "r²SCAN+rVV10 relaxation of a slab in our DFT code, 5 runs (72 to 212 atoms): 70 to 2,653 s each on 16 vCPUs (AMD EPYC, Intel Xeon).", "r²SCAN+rVV10 single point of a slab in our DFT code, 2 runs (212 atoms): 457 to 582 s each on 60 vCPUs (Intel Xeon).", "r²SCAN+rVV10 single point of a slab in our DFT code, 3 runs (72 to 140 atoms): 59 to 208 s each on 16 vCPUs (AMD EPYC, Intel Xeon)."]}